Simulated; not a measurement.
{"film": "amorphous In–Ga–Zn oxide (In:Ga:Zn = 5:1:6)", "defect": "an oxygen vacancy", "series": "Oxygen vacancies in amorphous In–Ga–Zn oxide (In:Ga:Zn = 5:1:6), from site to site", "method": "Plane-wave PAW DFT in our DFT code, at the one k-point (¼, ¼, ¼) and at the film's own fixed lattice. r²SCAN found the structures, with the middle of a smooth cutoff at 330 eV in the searches and then at 540 eV. HSE06, DD-PBE0 and HISS are single points at those structures, at 510 eV. DD-PBE0 has 1/ε∞ = 0.256 of exact exchange, by the film's calculated ε∞, and HISS is a double range-separated hybrid. An even number of electrons was relaxed without spin, and then tested for a lower magnetic state in r²SCAN, but in the hybrids only at saddles with a narrow gap. \"HSE06, relaxed\" is no single point, but has each structure converged again in HSE06. At each charge DFT relaxed starting structures about the site, and for a full shell that stayed there a learned potential proposed more. The lowest form at the site was taken, which needn't be the lowest in the cell. Where hops were searched, it then settled, step by step, into any lower minimum that it reaches with its electrons kept, either over less than 0.2 eV or, if that minimum is no hop away, by a way no higher than its lowest hop. Values are for the settled form unless they say otherwise. A vacancy lies at that O site of the perfect film which is left over when all O are matched to those by the least movement, so it can move while trapped electrons stay on some of the same metals. An ionised one often settles at another site, and its main level then includes that move. Annealing, which wasn't done, would let an ionised one find lower sites and the glass close up further about it, and so raise its levels. A hop moves an O or H by over 1.5 Å to another site, or changes what an H is bonded to. It keeps any trapped electrons at every minimum and saddle on its way, and in r²SCAN has a barrier back of at least 0.15 eV. Its barrier is r²SCAN's highest saddle over the start, with no zero-point energy or correction for images. Where it has several, those within 0.1 eV of that one were tested too, and some lower ones, as where its prefactor is large. Its rate adds the waiting time over any of them that lengthens the wait by a quarter or more in some method. An untested one may still be the slowest. A rate is along that one way, and counts no time in any minimum but the start. A hop's end may fall further. A single hop may be undone, so these aren't the activation energies of diffusion. Climbing-image nudged elastic bands (NEBs) ran towards the likeliest neighbouring minima. A saddle was sought at each hump, and any that converged was relaxed down both sides, until saddles, or NEBs with no hump, joined the two ends, or a few rounds had run. The lowest hops found are given, with each sort of end in turn. Rates are from harmonic transition-state theory with quantum modes and no thermal expansion, times Skodje and Truhlar's tunnelling factor for a parabolic barrier. A prefactor is one saddle's rate divided by exp(−barrier/kT), so it includes the zero-point energy, which the barrier leaves out. Every method's rate has r²SCAN's prefactor, in which any other mode within 15 cm⁻¹ of zero counts as 15. The modes are the whole cell's, at the lower cutoff. Structures and charges are r²SCAN's. In, Ga and Zn count as bonded to O within 2.65, 2.35 and 2.5 Å, and to H within 2.45, 2.2 and 2.25. A bond to O is broken or made if it passes that by 0.15 Å on both sides. Coordinates are in Å from the O, the vacant site, the H or the middle of two H.", "film's_making": "The film is modelled by 7 cubic, periodic and stoichiometric cells of 162 atoms, with no surface and no hydrogen of their own. A learned potential cooled each from a melt, at 10 K/ps from 1,900 to 700 K, at no pressure. 1 more of this film's cells was dropped for beginning to crystallise. r²SCAN relaxed the cells to zero pressure, though a cube keeps a shear stress of about 1 GPa, and aged them: it put a vacancy (neutral, and +2) or a proton at each O, or a hydride beside each metal atom, relaxed, undid that and relaxed again, and kept any form that was over 0.04 eV lower with no O–O or metal–metal bond. A wider search can still find lower ones. A sputtered or ALD film isn't made so, and its structure may differ.", "known_errors": "At 34 sites r²SCAN's search was repeated with twice the effort and another seed. Of their 50 lowest barriers, 37 stayed within 0.05 eV. The rest moved by a median of 24%, and three several-fold, mostly as the defect began in another form. At the full cutoff and with opposite finite differences, 12 hops' r²SCAN prefactors moved by 0.08 of a decade (root mean square; 20%), but the harmonic approximation itself wasn't tested. Converged again in cells eight times as large, in r²SCAN at the lower cutoff, 61 barriers moved by 0.10 eV (root mean square; 12% of their mean), and most where the defect rearranges the film widely. Nine more had saddles whose filled level lay over r²SCAN's conduction edge or within 0.3 eV of it, and at least four of those ionised. Even with their electrons kept at the defect, the nine fell by 25% on average (17% in HSE06 at those structures), and two by over 75%. At the same structures, 31 r²SCAN barriers differed in VASP by 0.05 eV (root mean square; 6%). Against the RPA at the same structures, 36 barriers of defects with H were on average 12% lower in r²SCAN, and 7 to 8% in HSE06 and DD-PBE0, while HISS's scattered by 12%. For 24 of bare vacancies, the root mean square difference was 5% in HSE06 and DD-PBE0, 10% in r²SCAN and 14% in HISS. ", "lab_check": "We found no measured barrier or rate that is known to be this defect's, so these values are unchecked. Models of films' anneals and transistors' drift that were built on like calculations have missed their tests against measurements.", "cell": {"atoms": "In30 Ga6 Zn36 O90", "side_Å": 12.66, "film's_density_g/cm³": 6.14}, "site": "cell 1, site 149 (In2Zn2), an O that was chosen at random, apart from its cell's others", "charges": [{"charge": "+2", "start": {"vacant_O_site_in_the_perfect_film": {"its_metals_(and_how_many_O_each_has)": "Zn at 2.02 Å (5 O), Zn at 2.03 Å (5 O), In at 2.17 Å (5 O), In at 2.19 Å (5 O)", "Bader_charge_e": -1.28, "electron's_potential_energy_over_the_mean_at_O_eV": 0.15}}, "search": "11 relaxations at neighbouring places, 25 NEBs and 25 saddles", "hops": [{"hop": "the vacancy moves", "saddles_on_the_way": 2, "film's_change": {"furthest_move": "O by 1.76 Å", "move_over_0.5_Å": "3 O", "bonds_broken": "2 In–O and 1 Zn–O", "bonds_made": "1 In–O and 2 Zn–O"}, "saddle": {"its_unstable_mode_moves_most": "O", "moving_O's_metals": "Zn at 1.94 Å (4 O), Zn at 2.00 Å (5 O), In at 2.04 Å (5 O)", "atoms_within_3.5_Å_of_the_moving_O_xyz": "O 0.00 0.00 0.00; Zn 1.00 -0.11 1.65; Zn -0.45 1.95 -0.03; In -1.06 -0.64 -1.62; O 0.55 1.80 1.83; O -0.90 1.45 -2.11; O 0.03 -2.64 -0.85; Zn 1.82 -2.06 -0.52; In -2.69 -0.02 1.17; O 0.48 -1.92 2.31; O -2.44 1.98 0.68; O -3.10 -0.02 -0.95; In -0.83 -3.09 1.01", "imaginary_wavenumber_cm⁻¹": 122}, "end": {"metals_about_the_emptied_site": "In3Zn"}, "end_over_the_start_eV": {"r²SCAN": -0.12, "HSE06": -0.14, "DD-PBE0": -0.15, "HISS": -0.19, "HSE06, relaxed": -0.14}, "barrier_eV": {"r²SCAN": 0.22, "HSE06": 0.15, "DD-PBE0": 0.15, "HISS": 0.07, "HSE06, relaxed": 0.14}, "barrier's_range_across_methods": {"eV": 0.14, "percent_of_their_mean": 100}, "zero-point_change_eV": 0.02, "other_saddles_that_slow_it": [{"over_r²SCAN's_highest_eV": {"r²SCAN": -0.1, "HSE06": -0.05, "DD-PBE0": -0.05, "HISS": 0.02}, "imaginary_wavenumber_cm⁻¹": 89, "zero-point_change_eV": 0.0, "prefactor_THz": {"100 °C": 5.1, "250 °C": 5.5, "400 °C": 5.6}}], "rates": {"100 °C": {"prefactor_THz": 7.1, "log10_of_the_rate_per_second": {"r²SCAN": 9.9, "HSE06": 10.7, "DD-PBE0": 10.8, "HISS": 11.4, "HSE06, relaxed": 10.9}, "range_in_decades": 1.5}, "250 °C": {"prefactor_THz": 8.6, "log10_of_the_rate_per_second": {"r²SCAN": 10.8, "HSE06": 11.3, "DD-PBE0": 11.3, "HSE06, relaxed": 11.4}, "range_in_decades": 0.6}, "400 °C": {"prefactor_THz": 9.3, "log10_of_the_rate_per_second": {"r²SCAN": 11.3, "HSE06": 11.6, "DD-PBE0": 11.6, "HSE06, relaxed": 11.7}, "range_in_decades": 0.4}}, "notes": ["No rate is given where the highest saddle counted, with its zero-point energy, is under 2kT, or where it would pass kT/h, as the theory then fails.", "Its rates count the other saddle given too, while the barrier and the prefactor beside them are those of r²SCAN's highest alone. A height over it is from single points at both saddles, as the search left them, with spin tested only at a narrow gap. Relaxed HSE06 takes HSE06's."]}, {"hop": "the vacancy moves", "saddles_on_the_way": 4, "at_the_highest": "a rearrangement on the way", "film's_change": {"furthest_move": "O by 1.54 Å", "move_over_0.5_Å": "4 O, 3 Zn and 2 In", "bonds_broken": "3 In–O and 3 Zn–O", "bonds_made": "2 In–O and 7 Zn–O"}, "saddle": {"its_unstable_mode_moves_most": "O", "moving_O's_metals": "Zn at 1.87 Å (4 O), Zn at 1.95 Å (4 O), In at 2.03 Å (4 O)", "atoms_within_3.5_Å_of_the_moving_O_xyz": "O 0.00 0.00 0.00; Zn -0.70 -1.41 1.01; Zn 0.33 -1.15 -1.54; In 0.54 1.96 -0.14; O -0.46 1.88 -1.91; O -0.17 -2.78 -0.45; O -2.60 -1.82 0.65; O 2.25 -1.29 -2.02; O 0.07 -2.09 2.56; O 0.71 2.75 1.81; Zn 1.96 -1.64 2.21; In -3.42 0.01 -0.22", "imaginary_wavenumber_cm⁻¹": 66}, "end": {"metals_about_the_emptied_site": "InZn3"}, "end_over_the_start_eV": {"r²SCAN": 0.04, "HSE06": 0.05, "DD-PBE0": 0.05, "HISS": 0.12, "HSE06, relaxed": 0.04}, "barrier_eV": {"r²SCAN": 0.24, "HSE06": 0.11, "DD-PBE0": 0.1, "HISS": -0.07, "HSE06, relaxed": 0.12}, "barrier's_range_across_methods": {"eV": 0.32, "percent_of_their_mean": 313}, "zero-point_change_eV": 0.06, "other_saddles_that_slow_it": [{"over_r²SCAN's_highest_eV": {"r²SCAN": -0.05, "HSE06": 0.02, "DD-PBE0": 0.03, "HISS": 0.16}, "imaginary_wavenumber_cm⁻¹": 81, "zero-point_change_eV": 0.01, "prefactor_THz": {"100 °C": 8.2, "250 °C": 9.3, "400 °C": 9.9}}, {"over_r²SCAN's_highest_eV": {"r²SCAN": -0.13, "HSE06": -0.01, "DD-PBE0": -0.01, "HISS": 0.16}, "imaginary_wavenumber_cm⁻¹": 89, "zero-point_change_eV": 0.0, "prefactor_THz": {"100 °C": 5.1, "250 °C": 5.5, "400 °C": 5.6}}, {"over_r²SCAN's_highest_eV": {"r²SCAN": -0.15, "HSE06": 0.0, "DD-PBE0": 0.01, "HISS": 0.23}, "imaginary_wavenumber_cm⁻¹": 46, "zero-point_change_eV": -0.04, "prefactor_THz": {"100 °C": 110.0, "250 °C": 100.0, "400 °C": 100.0}}], "rates": {"100 °C": {"prefactor_THz": 0.24, "log10_of_the_rate_per_second": {"r²SCAN": 8.1, "HSE06": 9.8, "DD-PBE0": 9.9, "HISS": 11.2, "HSE06, relaxed": 9.7}, "range_in_decades": 3.1}, "250 °C": {"prefactor_THz": 0.33, "log10_of_the_rate_per_second": {"r²SCAN": 9.2, "HSE06": 10.4, "DD-PBE0": 10.5, "HISS": 11.5, "HSE06, relaxed": 10.3}, "range_in_decades": 2.4}, "400 °C": {"prefactor_THz": 0.38, "log10_of_the_rate_per_second": {"r²SCAN": 9.8, "HSE06": 10.7, "DD-PBE0": 10.8, "HISS": 11.7, "HSE06, relaxed": 10.6}, "range_in_decades": 1.9}}, "notes": ["In HISS there is little or no barrier back, so the end wouldn't last.", "Its rates count the other saddles given too, while the barrier and the prefactor beside them are those of r²SCAN's highest alone. A height over it is from single points at both saddles, as the search left them, with spin tested only at a narrow gap. Relaxed HSE06 takes HSE06's."]}, {"hop": "the vacancy moves", "saddles_on_the_way": 4, "at_the_highest": "a rearrangement on the way", "film's_change": {"furthest_move": "O by 1.85 Å", "move_over_0.5_Å": "9 O and 6 Zn", "bonds_broken": "5 In–O and 7 Zn–O", "bonds_made": "10 Zn–O"}, "saddle": {"its_unstable_mode_moves_most": "O", "moving_O's_metals": "Zn at 1.97 Å (4 O), In at 2.04 Å (4 O), In at 2.26 Å (5 O), Zn at 2.40 Å (5 O)", "atoms_within_3.5_Å_of_the_moving_O_xyz": "O 0.00 0.00 0.00; Zn 1.06 -0.91 1.39; In 0.19 -0.61 -1.94; In -1.10 1.45 1.34; Zn 1.80 1.50 -0.54; O -0.01 2.62 0.04; O -0.53 -1.69 2.20; O 1.96 0.72 2.06; O 1.57 0.88 -2.41; O -2.75 0.19 1.37; Zn -2.30 -1.70 1.24; O 0.14 -2.67 -1.68; O 2.34 -2.19 0.46; Zn -0.66 2.89 -1.75", "imaginary_wavenumber_cm⁻¹": 78}, "end": {"metals_about_the_emptied_site": "In2Zn2"}, "end_over_the_start_eV": {"r²SCAN": 0.32, "HSE06": 0.14, "DD-PBE0": 0.15, "HISS": 0.09, "HSE06, relaxed": 0.15}, "barrier_eV": {"r²SCAN": 0.5, "HSE06": 0.3, "DD-PBE0": 0.3, "HISS": 0.17, "HSE06, relaxed": 0.31}, "barrier's_range_across_methods": {"eV": 0.33, "percent_of_their_mean": 105}, "zero-point_change_eV": 0.05, "other_saddles_that_slow_it": [{"over_r²SCAN's_highest_eV": {"r²SCAN": -0.07, "HSE06": -0.04, "DD-PBE0": -0.03, "HISS": 0.0}, "imaginary_wavenumber_cm⁻¹": 88, "zero-point_change_eV": 0.04, "prefactor_THz": {"100 °C": 1.2, "250 °C": 1.5, "400 °C": 1.7}}], "rates": {"100 °C": {"prefactor_THz": 0.84, "log10_of_the_rate_per_second": {"r²SCAN": 5.1, "HSE06": 7.8, "DD-PBE0": 7.8, "HISS": 9.4, "HSE06, relaxed": 7.7}, "range_in_decades": 4.3}, "250 °C": {"prefactor_THz": 1.1, "log10_of_the_rate_per_second": {"r²SCAN": 7.1, "HSE06": 9.0, "DD-PBE0": 9.0, "HISS": 10.1, "HSE06, relaxed": 9.0}, "range_in_decades": 3.0}, "400 °C": {"prefactor_THz": 1.2, "log10_of_the_rate_per_second": {"r²SCAN": 8.2, "HSE06": 9.7, "DD-PBE0": 9.7, "HISS": 10.6, "HSE06, relaxed": 9.7}, "range_in_decades": 2.3}}, "notes": ["Its rates count the other saddle given too, while the barrier and the prefactor beside them are those of r²SCAN's highest alone. A height over it is from single points at both saddles, as the search left them, with spin tested only at a narrow gap. Relaxed HSE06 takes HSE06's."]}]}, {"charge": "0", "start": {"vacant_O_site_in_the_perfect_film": {"its_metals_(and_how_many_O_each_has)": "Zn at 2.02 Å (5 O), Zn at 2.03 Å (5 O), In at 2.17 Å (5 O), In at 2.19 Å (5 O)", "Bader_charge_e": -1.28, "electron's_potential_energy_over_the_mean_at_O_eV": 0.15}, "trapped_electrons": "weren't traced to particular atoms"}, "search": "12 relaxations at neighbouring places, 11 NEBs and 13 saddles", "ionising": "It can give electrons to the conduction band. In r²SCAN the lowest such way found has its top 0.00 eV over the start. That is only an upper bound, and has no rate, since the band lies well over its true edge at this k-point.", "hops": "None with a converged saddle and its electrons trapped all the way was found within about 3.5 eV, which doesn't show that there is none."}], "note_on_the_runs": "A run of rough relaxations has up to four, with the time of all and the steps of the longest.", "run_times": ["rough r²SCAN relaxations of a search, in our DFT code, 6 runs (161 atoms): 214 to 340 s each on 8 vCPUs (AMD EPYC).", "rough r²SCAN bands, with their saddles and descents, in our DFT code, 36 runs (161 atoms): 153 to 1,717 s each on 8 vCPUs (AMD EPYC).", "r²SCAN saddle search and single point, in our DFT code, 3 runs (161 atoms): 260 to 493 s each on 8 vCPUs (AMD EPYC).", "single points in HSE06, DD-PBE0, HISS, with the search for lower states, in our DFT code, 6 runs (161 atoms): 35 to 52 s each on one H200.", "HSE06 saddle search and single point, in our DFT code, 3 runs (161 atoms): 26 to 36 s each on one H200.", "r²SCAN relaxation and single point, in our DFT code, 4 runs (161 atoms): 208 to 369 s each on 8 vCPUs (AMD EPYC).", "HSE06 relaxation and single point, in our DFT code, 3 runs (161 atoms): 19 to 22 s each on one H200.", "the whole cell's rough r²SCAN force constants, by finite differences, in our DFT code, 4 runs (161 atoms): 157 to 191 s each on one H200.", "the whole cell's rough r²SCAN force constants, by finite differences, in our DFT code, 4 runs (161 atoms): 171 to 222 s each on one H100.", "single points in r²SCAN, HSE06, DD-PBE0, HISS, with the search for lower states, in our DFT code, 7 runs (161 atoms): 38 to 66 s each on one H100."]}